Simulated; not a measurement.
{"formula": "RaSrSe2", "space_group": "R-3m", "property": "effective masses", "method": {"name": "r²SCAN+rVV10 without spin–orbit coupling or phonons, as the bare bands' conductivity masses, averaged over each edge's carriers at 300 K", "program": "The DFT code and BoltzTraP2 26.3.1", "known_error": "In our tests against HSE06 with spin–orbit coupling, r²SCAN's mean masses were 8% off for the electrons of 12 semiconductors and 13% off for the holes of nine, which were mostly too light."}, "notes": ["The distance to the next band is the least at one k-point, among the states within 0.1 eV of the edge.", "Spin–orbit coupling on its heavy atoms can change the masses markedly.", "Coordinates of k are in the reciprocal axes of the conventional cell.", "The remaining notes are on the crystal's structure and ground state.", "Nearly all the compounds of Ra from which the hull is built are copies of like elements' compounds, so a missing competing phase is likelier than usual.", "The gap in r²SCAN+rVV10 is typically 20 to 30% too narrow, by our tests.", "With spin–orbit coupling a gap in r²SCAN+rVV10 is usually too narrow, so it needn't be nearer the real one than the gap without."], "structure": {"cell": {"a": 4.602, "c": 22.709}, "sites": [["Ra", "3a", 0, 0, 0], ["Sr", "3b", 0, 0, 0.5], ["Se", "6c", 0, 0, 0.243]], "relaxed_in": "r²SCAN+rVV10", "starting_structure": "a guess, made by putting other elements into another crystal's structure, with its cell estimated from like compounds, by learned potentials and a fit to DFT's volumes"}, "values": {"electron_mass_mₑ": 0.42, "electron_density_of_states_mass_mₑ": 1.0, "effective_density_of_conduction_states_at_300_K_per_cm3": 2.6e+19, "conduction_bottom_at": "zone-boundary point k = (0, 0.5, 1)", "distance_to_the_next_conduction_band_eV": 2.6, "hole_mass_mₑ": 0.93, "hole_density_of_states_mass_mₑ": 1.3, "effective_density_of_valence_states_at_300_K_per_cm3": 3.5e+19, "valence_top_at": "Γ", "distance_to_the_next_valence_band_eV": 0.0}, "ground_state": {"method": "r²SCAN+rVV10", "program": "dft", "energy_above_hull_meV_per_atom": 23, "magnetic_order": "none"}, "run_times": {"this_property": ["r²SCAN+rVV10 single point with band energies, 4 runs (4 atoms, 64 k-points): from 18 s (bands at 48 k-points) to 32 s (bands at 258 k-points) on 4 vCPUs (Intel Xeon), summing to 1.7 min.", "r²SCAN+rVV10 single point with band energies, 2 runs (4 atoms, 64 k-points, bands at 320 k-points): 6 to 13 s each on 16 vCPUs.", "BoltzTraP2, band interpolation and Boltzmann transport (4 atoms, 4 bands, 738 irreducible k-points): 28 s on 4 vCPUs (AMD EPYC).", "Together these used 14 vCPU-minutes."]}}